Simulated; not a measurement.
{"material": "P6₃/mmc K₃Bi(0001) on Fm-3m SnTe(100)", "family": "junctions of semiconductors and insulators", "design": {"substrate": "SnTe", "film": "K3Bi", "fit": 1}, "method": "One abrupt interface between two stoichiometric slabs in vacuum, at 0 K, with the film strained to the substrate. Indices are on the axes of each space group's standard setting. Each crystal was relaxed beforehand in r²SCAN+rVV10 in VASP. The learned potential PET-MAD ranked its faces and endings, and with D3 chose the arrangement, and but for magnetic metals and some other magnets set the film's thinning and inner displacements and each slab's far face, which DFT holds as they are. r²SCAN+rVV10 in our DFT code (PAW, 480 eV, dipole correction) relaxed up to 6 Å on each side of the interface, and the same atoms of each slab alone, for up to three pairs of endings. The values are those of the pair with the highest work of separation less the cost of its two cuts, which is the potential's less what the bare slabs gain in DFT. Band edges are those of the unstrained bulk crystals in HSE06, plus any spin–orbit shift, lined up by the atoms' potentials in each slab's middle, and followed to the interface along any field there. The spin–orbit shifts of SnTe and K₃Bi are HSE06's own, on that build. They're how far the whole zone's edges move, against the mean potential, when the coupling is turned on.", "check_against_measurements": {"summary": "The valence offsets were compared with published measurements on 103 pairs, whatever face was measured, and the conduction offsets on 40, many of them derived from measured gaps. They were 0.91 and 0.93 eV off (root mean square). Half of the valence offsets were within 0.38 eV, but 19 missed by over 1 eV, and the worst by 3.9 eV. Sorted afterwards, those with a face that is said to be made neutral by a partly filled plane, or with a warning of a field, did no better than predicting no change, and those with a gap of over 6 eV were about 1.2 eV off. The work and the dipole are unchecked. About a fifth of the library was added after this comparison: most of its magnets, ordered alloys and semimetals, every crystal of over 24 atoms, and those with Pr, Nd or a noble gas.", "properties": {"valence offset": {"bar": "missed, with a mean error in a change of 0.92 eV, against a bar of 0.35 and 1.76 for predicting no change", "least_change_taken_as_resolved": "0.95 eV"}, "conduction offset": {"bar": "missed, with a mean error in a change of 0.70 eV, against a bar of 0.35 and 1.42 for predicting no change", "least_change_taken_as_resolved": "0.95 eV"}}}, "known_limit": "Our DFT code often warns that a k-mesh, which is shifted off Γ, lacks the crystal's symmetry. For 107 bulk crystals with that warning, the HSE06 gaps were within 0.1 eV of VASP's. Its effect on the slabs is untested.", "warnings": ["Nothing tests how far the two crystals would react in time, or whether this interface could be grown. Other faces, endings or oxygen contents can give very different values."], "caution": "Some of these results are doubtful; see the notes after them.", "substrate": {"formula": "SnTe", "space_group": "Fm-3m", "lattice_lengths_A": [6.337, 6.337, 6.337], "face": "(100)", "cells_in_the_ending": 1, "outer_planes_before_relaxing": "SnTe, SnTe at 3.2 Å", "on_the_relaxed_bare_face": "each element's outermost atom lies at a depth of 0.0 Å for Te and 0.1 Å for Sn", "hse06_gap_eV": null, "r2scan_rvv10_gap_without_spin_orbit_coupling_eV": 0.06, "spin_orbit_coupling_included": true, "bare_ionisation_energy_eV": null, "bare_electron_affinity_eV": null}, "film": {"formula": "K3Bi", "space_group": "P6_3/mmc", "lattice_lengths_A": [6.129, 6.129, 10.856], "face": "(0001)", "cells_in_the_ending": 1, "outer_planes_before_relaxing": "K, KBi at 1.8 Å", "on_the_relaxed_bare_face": "each element's outermost atom lies at a depth of 0.0 Å for K and 1.8 Å for Bi", "note": "The lattice lengths are the unstrained crystal's, and the bare levels the strained film's.", "hse06_gap_eV": 0.06, "r2scan_rvv10_gap_without_spin_orbit_coupling_eV": 0.44, "spin_orbit_coupling_included": true, "bare_ionisation_energy_eV": 2.31, "bare_electron_affinity_eV": 2.24}, "fit": "3 cells of K₃Bi(0001) on 5 of SnTe(100), with [11-20] along [001], in 100.4 Å² and 130 atoms; the film is strained by +3.4% and −0.5% in the plane and −0.2% along its normal", "values": {"valence_offset_eV": null, "conduction_offset_eV": null, "work_of_separation_J_per_m2": 0.59, "shortest_distance_across_A": 3.02, "interface_dipole_eV": -2.25, "alignment": null}, "standard_errors": {"valence_offset_eV": null, "conduction_offset_eV": null, "interface_dipole_eV": 0.2}, "definitions": {"valence_offset_eV": "The film's valence edge less the substrate's.", "conduction_offset_eV": "The film's conduction edge less the substrate's.", "work_of_separation_J_per_m2": "The energy to part the interface into two relaxed slabs, with the film still strained.", "shortest_distance_across_A": "The shortest distance between an atom of the substrate and one of the film.", "interface_dipole_eV": "How far joining raises the film's levels against the substrate's, from where a common vacuum level puts them.", "standard_errors": "Rough allowances for tied endings, a field in a slab, charge in r²SCAN's bands or a semimetal's gap on the k-mesh. They aren't statistical, and leave out the method's own error."}, "search": ["the learned potential PET-MAD, with D3's dispersion, relaxed 32 placings, and has a work of separation of 0.54 J/m² for this one", "SnTe ends, before relaxing and in one cell of its face, in SnTe, SnTe at 3.2 Å", "K₃Bi ends, before relaxing and in one cell of its face, in K, KBi at 1.8 Å"], "other_endings": [], "bonding": "shortest distance across 3.02 Å (Bi–Sn, the film's atom first); contacts within 1.17 times their covalent radii and 0.7 Å of both atoms' shortest: Bi–Sn 2.0 per nm² at 3.02–3.16 Å, K–Te 9.0 per nm² at 3.34–3.81 Å, K–Sn 10.0 per nm² at 3.45–3.85 Å", "structure": {"cell_A": [[4.481, 4.481, 0.0], [-13.443, 8.962, 0.0], [0.0, 0.0, 60.48]], "symbols": "Sn Te Sn Te Sn Te Sn Te Sn Te Sn Te Sn Te Sn Te Sn Te Sn Te Sn Te Sn Te Sn Te Sn Te Sn Te Sn Te Sn Te Sn Te Sn Te Sn Te Sn Te Sn Te Sn Te Sn Te Sn Te Sn Te Sn Te Sn Te Sn Te Sn Te Sn Te Sn Te Sn Te Sn Te Sn Te K K Bi K K K Bi K K K Bi K K K Bi K K K Bi K K K Bi K K K Bi K K K Bi K K K Bi K K K Bi K K K Bi K K K Bi K K K Bi K K K Bi K K K Bi K", "substrate_atoms": 70, "positions_from_the_learned_potential_A": [[-8.96, 8.98, 6.88], [-6.73, 11.19, 6.78], [-6.73, 11.21, 9.8], [-8.98, 8.95, 9.86], [-8.96, 8.96, 13.1], [-6.72, 11.2, 13.1], [-6.72, 11.2, 16.27], [-8.96, 8.96, 16.27], [-8.96, 8.96, 19.44], [-6.72, 11.2, 19.44], [-6.74, 11.19, 22.67], [-8.99, 8.96, 22.57], [-9.47, 8.31, 27.02], [-6.97, 11.05, 25.82], [-4.48, 4.5, 6.88], [-2.25, 6.71, 6.78], [-2.25, 6.73, 9.8], [-4.5, 4.47, 9.86], [-4.48, 4.48, 13.1], [-2.24, 6.72, 13.1], [-2.24, 6.72, 16.27], [-4.48, 4.48, 16.27], [-4.48, 4.48, 19.44], [-2.24, 6.72, 19.44], [-2.18, 6.74, 22.65], [-4.51, 4.52, 22.72], [-4.37, 4.68, 25.71], [-2.3, 6.77, 25.7], [-4.48, 8.98, 6.88], [-6.73, 6.71, 6.78], [-6.73, 6.73, 9.8], [-4.5, 8.95, 9.86], [-4.48, 8.96, 13.1], [-6.72, 6.72, 13.1], [-6.72, 6.72, 16.27], [-4.48, 8.96, 16.27], [-4.48, 8.96, 19.44], [-6.72, 6.72, 19.44], [-6.81, 6.79, 22.66], [-4.54, 8.94, 22.66], [-4.35, 8.9, 25.55], [-6.98, 6.67, 25.82], [-0.0, 0.02, 6.88], [2.23, 2.23, 6.78], [2.23, 2.24, 9.8], [4.47, 4.47, 9.86], [0.0, 0.0, 13.1], [2.24, 2.24, 13.1], [2.24, 2.24, 16.27], [0.0, 0.0, 16.27], [0.0, 0.0, 19.44], [2.24, 2.24, 19.44], [-11.14, 11.09, 22.61], [4.46, 4.49, 22.69], [-9.02, 13.21, 25.6], [-11.16, 11.16, 25.73], [-0.0, 4.5, 6.88], [-2.25, 2.23, 6.78], [-2.25, 2.24, 9.8], [-0.02, 4.47, 9.86], [0.0, 4.48, 13.1], [-2.24, 2.24, 13.1], [-2.24, 2.24, 16.27], [0.0, 4.48, 16.27], [0.0, 4.48, 19.44], [-2.24, 2.24, 19.44], [-2.25, 2.32, 22.66], [0.05, 4.54, 22.67], [0.18, 4.35, 25.57], [-2.16, 2.43, 25.74], [1.15, 1.24, 53.7], [-1.36, 3.76, 51.87], [2.11, 4.78, 51.96], [1.13, 1.25, 50.07], [2.14, 4.73, 48.28], [-1.34, 3.73, 46.47], [1.16, 1.22, 46.47], [2.14, 4.73, 44.65], [1.14, 1.25, 42.87], [-1.36, 3.74, 41.05], [2.11, 4.75, 41.05], [1.14, 1.25, 39.24], [2.14, 4.73, 37.45], [-1.34, 3.73, 35.64], [1.16, 1.22, 35.64], [2.14, 4.73, 33.83], [-12.17, 10.12, 31.84], [-1.55, 3.81, 30.93], [1.99, 4.71, 30.44], [0.14, 1.98, 28.37], [-6.32, 8.71, 53.7], [-8.83, 11.23, 51.87], [-9.84, 7.77, 51.96], [-6.34, 8.72, 50.07], [-9.81, 7.71, 48.28], [-8.81, 11.19, 46.47], [-6.31, 8.69, 46.47], [-9.81, 7.71, 44.65], [-6.33, 8.71, 42.87], [-8.82, 11.21, 41.05], [-9.83, 7.74, 41.05], [-6.33, 8.71, 39.24], [-9.81, 7.71, 37.45], [-8.81, 11.19, 35.64], [-6.31, 8.69, 35.64], [-9.81, 7.71, 33.83], [-6.27, 8.65, 31.9], [-9.05, 11.4, 29.02], [-9.71, 7.7, 29.98], [-6.22, 8.8, 28.44], [-0.35, 7.22, 53.7], [-7.34, 5.25, 51.87], [-3.87, 6.27, 51.96], [-0.37, 7.23, 50.07], [-3.84, 6.22, 48.28], [-7.32, 5.22, 46.47], [-0.33, 7.19, 46.47], [-3.84, 6.22, 44.65], [-0.36, 7.22, 42.87], [-7.33, 5.23, 41.05], [-3.86, 6.25, 41.05], [-0.36, 7.22, 39.24], [-3.84, 6.22, 37.45], [-7.32, 5.22, 35.64], [-0.33, 7.19, 35.64], [-3.84, 6.22, 33.83], [-0.66, 7.52, 31.96], [-7.04, 5.11, 29.11], [-3.87, 6.36, 30.32], [-0.07, 6.68, 28.36]], "relaxed_positions_A": [[-8.96, 8.98, 6.88], [-6.73, 11.19, 6.78], [-6.73, 11.21, 9.8], [-8.98, 8.95, 9.86], [-8.96, 8.96, 13.1], [-6.72, 11.2, 13.1], [-6.72, 11.2, 16.27], [-8.96, 8.96, 16.27], [-8.96, 8.96, 19.44], [-6.72, 11.2, 19.44], [-6.7, 11.23, 22.67], [-8.95, 8.92, 22.6], [-9.49, 8.31, 27.04], [-6.92, 11.07, 25.78], [-4.48, 4.5, 6.88], [-2.25, 6.71, 6.78], [-2.25, 6.73, 9.8], [-4.5, 4.47, 9.86], [-4.48, 4.48, 13.1], [-2.24, 6.72, 13.1], [-2.24, 6.72, 16.27], [-4.48, 4.48, 16.27], [-4.48, 4.48, 19.44], [-2.24, 6.72, 19.44], [-2.2, 6.65, 22.62], [-4.49, 4.51, 22.6], [-4.22, 5.23, 26.96], [-2.2, 6.86, 25.7], [-4.48, 8.98, 6.88], [-6.73, 6.71, 6.78], [-6.73, 6.73, 9.8], [-4.5, 8.95, 9.86], [-4.48, 8.96, 13.1], [-6.72, 6.72, 13.1], [-6.72, 6.72, 16.27], [-4.48, 8.96, 16.27], [-4.48, 8.96, 19.44], [-6.72, 6.72, 19.44], [-6.65, 6.72, 22.61], [-4.46, 8.98, 22.64], [-4.25, 8.99, 25.55], [-6.72, 6.71, 25.82], [0.0, 0.02, 6.88], [2.23, 2.23, 6.78], [2.23, 2.24, 9.8], [4.47, 4.47, 9.86], [0.0, 0.0, 13.1], [2.24, 2.24, 13.1], [2.24, 2.24, 16.27], [0.0, 0.0, 16.27], [0.0, 0.0, 19.44], [2.24, 2.24, 19.44], [-11.1, 11.03, 22.6], [4.45, 4.48, 22.65], [-9.05, 13.32, 25.56], [-11.11, 11.12, 25.7], [0.0, 4.5, 6.88], [-2.25, 2.23, 6.78], [-2.25, 2.24, 9.8], [-0.02, 4.47, 9.86], [0.0, 4.48, 13.1], [-2.24, 2.24, 13.1], [-2.24, 2.24, 16.27], [0.0, 4.48, 16.27], [0.0, 4.48, 19.44], [-2.24, 2.24, 19.44], [-2.29, 2.37, 22.72], [0.04, 4.47, 22.67], [0.3, 4.4, 25.59], [-2.25, 2.3, 25.74], [1.05, 1.18, 53.53], [-1.46, 3.69, 51.7], [2.01, 4.71, 51.78], [1.04, 1.19, 49.89], [2.05, 4.66, 48.11], [-1.43, 3.66, 46.3], [1.07, 1.15, 46.3], [2.05, 4.66, 44.48], [1.05, 1.18, 42.69], [-1.45, 3.68, 40.88], [2.02, 4.69, 40.88], [1.05, 1.18, 39.07], [2.05, 4.66, 37.28], [-1.43, 3.66, 35.47], [1.07, 1.15, 35.47], [2.05, 4.66, 33.65], [-12.18, 10.04, 31.76], [-1.54, 3.67, 30.88], [1.95, 4.65, 30.3], [0.12, 2.01, 28.29], [-6.42, 8.65, 53.53], [-8.92, 11.16, 51.7], [-9.94, 7.7, 51.78], [-6.43, 8.65, 49.89], [-9.9, 7.65, 48.11], [-8.9, 11.13, 46.3], [-6.4, 8.62, 46.3], [-9.9, 7.65, 44.48], [-6.42, 8.65, 42.69], [-8.92, 11.14, 40.88], [-9.93, 7.68, 40.88], [-6.42, 8.65, 39.07], [-9.9, 7.65, 37.28], [-8.9, 11.13, 35.47], [-6.4, 8.62, 35.47], [-9.9, 7.65, 33.65], [-6.48, 8.64, 31.81], [-9.06, 11.41, 28.9], [-9.82, 7.64, 29.97], [-6.32, 8.87, 28.37], [-0.44, 7.15, 53.53], [-7.43, 5.19, 51.7], [-3.96, 6.21, 51.78], [-0.46, 7.16, 49.89], [-3.93, 6.16, 48.11], [-7.41, 5.15, 46.3], [-0.42, 7.13, 46.3], [-3.93, 6.16, 44.48], [-0.45, 7.16, 42.69], [-7.42, 5.17, 40.88], [-3.95, 6.18, 40.88], [-0.45, 7.16, 39.07], [-3.93, 6.16, 37.28], [-7.41, 5.15, 35.47], [-0.42, 7.13, 35.47], [-3.93, 6.16, 33.65], [-0.67, 7.36, 31.82], [-7.27, 5.07, 28.99], [-3.94, 6.2, 29.95], [-0.14, 6.57, 28.32]], "largest_force_eV_per_A": 0.078}, "notes_on_the_results": {"warnings": ["Over the whole zone, and with spin–orbit coupling, HSE06 leaves SnTe next to no gap, so it has no band edges to line up.", "Spin–orbit coupling may close or invert K₃Bi's gap, so its edges may be out by a few tenths of an eV.", "The joined cell has rearranged, moving an atom of Sn in SnTe by 1.5 Å and an atom of K in K₃Bi by 1.2 Å, and another search could end elsewhere.", "The comparison with measurements had no search of the whole zone, and took every spin–orbit shift from r²SCAN, so it doesn't test how the edges of K₃Bi are found here."], "why_null": "Values of hse06_gap_eV, bare_ionisation_energy_eV, bare_electron_affinity_eV, valence_offset_eV, conduction_offset_eV and alignment that aren't known to be sound are left out."}, "run_times": ["structure search with the learned potential PET-MAD and D3 (130 atoms): 207 s on 16 vCPUs (AMD EPYC).", "r²SCAN+rVV10 potentials and edges of a bulk crystal in our DFT code, 2 runs (2 to 8 atoms): 4 to 8 s each on 16 vCPUs (AMD EPYC).", "HSE06 band edges of a bulk crystal in our DFT code, 2 runs (2 to 8 atoms): 4 to 17 s each on 16 vCPUs (AMD EPYC).", "r²SCAN+rVV10 relaxation of a slab in our DFT code, 3 runs (60 to 130 atoms): 76 to 1,532 s each on 16 vCPUs (Intel Xeon).", "r²SCAN+rVV10 single point of a slab in our DFT code, 3 runs (60 to 130 atoms): 79 to 762 s each on 16 vCPUs (Intel Xeon).", "HSE06 band edges of SnTe, at listed points and over the zone, in our DFT code (2 atoms): 7 s on 16 vCPUs (AMD EPYC).", "HSE06 band edges of SnTe over the zone, without and with spin–orbit coupling, each started from r²SCAN, in our DFT code (2 atoms): 16 s on 16 vCPUs (Intel Xeon).", "HSE06 band edges of K₃Bi, at listed points and over the zone, in our DFT code (8 atoms): 13 s on 16 vCPUs (Intel Xeon).", "HSE06 band edges of K₃Bi over the zone, without and with spin–orbit coupling, each started from r²SCAN, in our DFT code (8 atoms): 55 s on 16 vCPUs (Intel Xeon)."]}